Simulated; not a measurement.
{"formula": "BaCuCmS3", "space_group": "Cmcm", "property": "altermagnetism and spin splitting", "method": {"name": "r²SCAN", "program": "dft", "known_error": "Its classing of a given order agreed with a second analysis for all 137 antiferromagnets in our tests, so it is as sure as the calculated order and structure."}, "notes": ["The values leave out spin–orbit coupling.", "The remaining notes are on the crystal's structure and ground state.", "Nearly all the compounds of Cm from which the hull is built are copies of like elements' compounds, so a missing competing phase is likelier than usual.", "The gap in r²SCAN is typically 20 to 30% too narrow, by our tests.", "r²SCAN can choose the wrong magnetic order, or give one to a crystal that really has none."], "structure": {"cell": {"a": 4.06, "b": 13.537, "c": 10.434}, "sites": [["Ba", "4c", 0, 0.2559, 0.25], ["Cu", "4c", 0, 0.532, 0.25], ["Cm", "4a", 0, 0, 0], ["S", "4c", 0, 0.9338, 0.25], ["S", "8f", 0, 0.3671, 0.5689]], "relaxed_in": "r²SCAN", "starting_structure": "a guess, made by putting other elements into another crystal's structure, with its cell estimated from like compounds, by learned potentials and a fit to DFT's volumes"}, "values": {"is_altermagnet": false, "largest_spin_moment_within_a_sphere_μB": 6.64, "best_other_order_less_best_altermagnet_meV_per_magnetic_atom": -3.4}, "ground_state": {"method": "r²SCAN", "program": "dft", "energy_above_hull_meV_per_atom": 0, "magnetic_order": "antiferromagnetic"}, "notes_on_the_results": {"notes": ["In the calculated order, spins are opposed in all of the Cm–Cm pairs at 4.06 Å and in all at 5.22 Å. The real crystal's pattern can be another.", "It isn't an altermagnet, since a translation takes one spin's atoms to the other's, which makes the two spins' bands the same at every k-point. Of the orders that were searched, the best altermagnet lies 3.4 meV per Cm higher. That compares the best order of each sort on the structure and k-points of the search's rougher runs, and so leaves out what each gains by relaxing."]}}